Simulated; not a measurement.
{"material": "Pnnm Pd₂B(010) on Cmcm SnSe(010)", "family": "metals on semiconductors and insulators", "design": {"substrate": "SnSe Cmcm", "film": "Pd2B", "fit": 1}, "method": "One abrupt interface between two stoichiometric slabs in vacuum, at 0 K, with the film strained to the substrate. Indices are on the axes of each space group's standard setting. Each crystal was relaxed beforehand in r²SCAN+rVV10 in VASP. The learned potential PET-MAD ranked its faces and endings, and with D3 chose the arrangement, and but for magnetic metals and some other magnets set the film's thinning and inner displacements and each slab's far face, which DFT holds as they are. r²SCAN+rVV10 in our DFT code (PAW, 480 eV, dipole correction) relaxed up to 6 Å on each side of the interface, and the same atoms of each slab alone, for up to three pairs of endings. The values are those of the pair with the highest work of separation less the cost of its two cuts, which is the potential's less what the bare slabs gain in DFT. Band edges are those of the unstrained bulk crystals in HSE06, plus any spin–orbit shift from r²SCAN in VASP, lined up by the atoms' potentials in each slab's middle, and followed to the interface along any field there.", "check_against_measurements": {"summary": "The barriers were compared with published measurements on 249 pairs, whatever face was measured and with a pair's two barriers related by its measured gap, and were 0.45 eV off for electrons and 0.53 for holes (root mean square), with the largest misses on wide gaps. Their differences between two substrates under one metal beat predicting none, though for electrons only narrowly without the gaps of over 5 eV, but those between two metals on one substrate didn't: they were 0.44 eV off against 0.38, though 70% of those measured at 0.2 eV or more had the right sign. The works were compared with those of 62 pairs, mostly from liquid drops on ceramics or glass and then raised by 28% (the median by which the solid metals' calculated surface energies exceed their liquids' measured surface tensions), and were 0.76 J/m² too high on average, most of all on nitrides, SiC and diamond, and their differences were worse than predicting none (1.04 against 0.54 J/m²). The dipole is unchecked. Where two metals' barriers were calculated to differ by 0.65 eV or more, the measured difference was typically a third of that, so a ranking of metals is the calculation's, and may not hold in real contacts. The 25 electron barriers that were calculated at 0.6 eV or less, with 1.5 eV or more for holes, were 0.5 eV too low on average. About a fifth of the library was added after this comparison: most of its magnets, ordered alloys and semimetals, every crystal of over 24 atoms, and those with Pr, Nd or a noble gas. Eleven electron barriers with those metals, seven of them Cr's, were then 0.77 eV off, or 0.43 without Cr on BN, which was 2.2 eV too low. Three more were stopped unfinished.", "properties": {"electron barrier": {"bar": "missed, with an error in a change of substrate of 0.63 eV, against a bar of 0.40 and 1.31 for predicting no change", "least_change_taken_as_resolved": "0.65 eV"}, "hole barrier": {"bar": "missed, with an error in a change of substrate of 0.80 eV, against a bar of 0.40 and 1.71 for predicting no change", "least_change_taken_as_resolved": "0.8 eV"}}, "failed": {"a barrier's change between two metals on one substrate": "an error of 0.44 eV, against a bar of 0.40 and 0.38 for predicting no change", "work of separation": "an error in a change of 1.04 J/m², against a bar of 0.45 and 0.54 for predicting no change"}}, "known_limit": "Against measurements of liquid metals on crystals with a gap, this method's works of separation did worse than predicting no change. They are those of ideal, clean faces, and can be many times the measured ones, above all on diamond, SiC and nitrides. Our DFT code often warns that a k-mesh, which is shifted off Γ, lacks the crystal's symmetry. For 107 bulk crystals with that warning, the HSE06 gaps were within 0.1 eV of VASP's. Its effect on the slabs is untested.", "warnings": ["Nothing tests how far the two crystals would react in time, or whether this interface could be grown. Other faces, endings or oxygen contents can give very different values."], "caution": "Some of these results are doubtful; see the notes after them.", "substrate": {"formula": "SnSe", "space_group": "Cmcm", "lattice_lengths_A": [4.255, 11.738, 4.228], "face": "(010)", "cells_in_the_ending": 1, "outer_planes_before_relaxing": "SnSe, SnSe at 2.8 Å", "on_the_relaxed_bare_face": "each element's outermost atom lies at a depth of 0.0 Å for Sn and 0.2 Å for Se", "hse06_gap_eV": 0.49, "r2scan_rvv10_gap_without_spin_orbit_coupling_eV": 0.32, "spin_orbit_coupling_included": true, "bare_ionisation_energy_eV": 4.44, "bare_electron_affinity_eV": 3.95}, "film": {"formula": "Pd2B", "space_group": "Pnnm", "lattice_lengths_A": [4.702, 5.133, 3.137], "face": "(010)", "cells_in_the_ending": 1, "outer_planes_before_relaxing": "Pd, B at 0.8 Å, Pd at 1.6 Å, Pd at 2.6 Å", "on_the_relaxed_bare_face": "each element's outermost atom lies at a depth of 0.0 Å for Pd and 0.6 Å for B", "note": "The lattice lengths are the unstrained crystal's, and the bare levels the strained film's.", "bare_work_function_eV": 4.61}, "fit": "6 cells of Pd₂B(010) on 5 of SnSe(010), with [100] along [10-2], in 90.0 Å² and 170 atoms; the film is strained by +1.1% and +0.5% in the plane and −1.0% along its normal", "values": {"electron_barrier_eV": 0.08, "hole_barrier_eV": 0.41, "work_of_separation_J_per_m2": 1.12, "shortest_distance_across_A": 2.61, "interface_dipole_eV": 0.57}, "standard_errors": {"electron_barrier_eV": 0.2, "hole_barrier_eV": 0.2, "interface_dipole_eV": 0.2}, "definitions": {"electron_barrier_eV": "The substrate's conduction edge less the Fermi level.", "hole_barrier_eV": "The Fermi level less the substrate's valence edge.", "work_of_separation_J_per_m2": "The energy to part the interface into two relaxed slabs, with the film still strained.", "shortest_distance_across_A": "The shortest distance between an atom of the substrate and one of the film.", "interface_dipole_eV": "How far joining raises the film's levels against the substrate's, from where a common vacuum level puts them.", "standard_errors": "Rough allowances for tied endings, a field in a slab, charge in r²SCAN's bands or a semimetal's gap on the k-mesh. They aren't statistical, and leave out the method's own error."}, "search": ["the learned potential PET-MAD, with D3's dispersion, relaxed 32 placings, and has a work of separation of 1.23 J/m² for this one", "SnSe ends, before relaxing and in one cell of its face, in SnSe, SnSe at 2.8 Å", "Pd₂B ends, before relaxing and in one cell of its face, in Pd, B at 0.8 Å, Pd at 1.6 Å, Pd at 2.6 Å"], "other_endings": [], "bonding": "shortest distance across 2.61 Å (Pd–Se, the film's atom first); contacts within 1.17 times their covalent radii and 0.7 Å of both atoms' shortest: Pd–Se 4.4 per nm² at 2.61–2.71 Å, Pd–Sn 10.0 per nm² at 2.62–3.01 Å", "structure": {"cell_A": [[-8.457, 4.255, 0.0], [-4.228, -8.51, 0.0], [0.0, 0.0, 48.0]], "symbols": "Sn Se Se Sn Sn Se Se Sn Sn Se Se Sn Sn Se Se Sn Sn Se Se Sn Sn Se Se Sn Sn Se Se Sn Sn Se Se Sn Sn Se Se Sn Sn Se Se Sn Sn Se Se Sn Sn Se Se Sn Sn Se Se Sn Sn Se Se Sn Sn Se Se Sn Sn Se Se Sn Sn Se Se Sn Sn Se Se Sn Sn Se Se Sn Sn Se Se Sn Pd B Pd Pd B Pd Pd B Pd Pd B Pd Pd B Pd Pd B Pd Pd B Pd Pd B Pd Pd B Pd Pd B Pd Pd B Pd Pd B Pd Pd B Pd Pd B Pd Pd B Pd Pd B Pd Pd B Pd Pd B Pd Pd B Pd Pd B Pd Pd B Pd Pd B Pd Pd B Pd Pd B Pd Pd B Pd Pd B Pd Pd B Pd Pd B Pd Pd B Pd Pd B Pd", "substrate_atoms": 80, "positions_from_the_learned_potential_A": [[-7.54, -4.42, 6.87], [-5.26, -2.2, 7.11], [-7.38, -4.33, 9.57], [-5.44, -2.32, 9.81], [-7.4, -2.13, 12.8], [-5.29, -4.26, 13.05], [-7.4, -2.13, 15.51], [-5.29, -4.26, 15.75], [-7.4, -4.26, 18.67], [-5.29, -2.13, 18.92], [-7.4, -4.26, 21.38], [-5.29, -2.13, 21.62], [-7.35, -2.6, 24.46], [-5.31, -0.18, 24.77], [-7.21, -2.46, 27.28], [-5.56, -4.6, 27.66], [-7.54, -0.17, 6.87], [-5.26, 2.06, 7.11], [-7.38, -0.08, 9.57], [-5.44, 1.94, 9.81], [-7.4, 2.13, 12.8], [-5.29, 0.0, 13.05], [-7.4, 2.13, 15.51], [-5.29, 0.0, 15.75], [-7.4, 0.0, 18.67], [-5.29, 2.13, 18.92], [-7.4, 0.0, 21.38], [-5.29, 2.13, 21.62], [-7.51, 1.59, 24.57], [-9.47, -4.47, 24.69], [-7.48, 2.07, 27.37], [-5.24, -0.33, 27.5], [-3.31, -4.42, 6.87], [-9.49, 2.06, 7.11], [-3.16, -4.33, 9.57], [-1.21, -2.32, 9.81], [-3.17, -2.13, 12.8], [-9.51, 0.0, 13.05], [-3.17, -2.13, 15.51], [-9.51, 0.0, 15.75], [-3.17, -4.26, 18.67], [-1.06, -2.13, 18.92], [-3.17, -4.26, 21.38], [-1.06, -2.13, 21.62], [-3.08, -2.67, 24.62], [-1.05, -0.19, 24.77], [-3.27, -2.2, 27.46], [-9.72, -0.44, 28.12], [-3.31, -0.17, 6.87], [-5.26, -6.45, 7.11], [-3.16, -0.08, 9.57], [-5.44, -6.57, 9.81], [-7.4, -6.38, 12.8], [-1.06, 0.0, 13.05], [-7.4, -6.38, 15.51], [-1.06, 0.0, 15.75], [-3.17, 0.0, 18.67], [-5.29, -6.38, 18.92], [-3.17, 0.0, 21.38], [-5.29, -6.38, 21.62], [-7.4, -6.85, 24.46], [-5.24, -4.49, 24.94], [-7.48, -6.6, 27.17], [-0.91, -0.14, 27.51], [-11.76, -4.42, 6.87], [-9.49, -2.2, 7.11], [-11.61, -4.33, 9.57], [-9.67, -2.32, 9.81], [-3.17, -6.38, 12.8], [-9.51, -4.26, 13.05], [-3.17, -6.38, 15.51], [-9.51, -4.26, 15.75], [-11.63, -4.26, 18.67], [-9.51, -2.13, 18.92], [-11.63, -4.26, 21.38], [-9.51, -2.13, 21.62], [-11.58, -2.56, 24.43], [-9.51, -0.25, 25.03], [-11.49, -2.44, 27.14], [-9.6, -4.59, 27.37], [-4.54, 0.06, 41.13], [-0.65, -0.13, 40.53], [-2.4, -1.02, 39.78], [-3.8, 1.46, 38.73], [-3.44, -0.49, 38.0], [-1.71, 0.41, 37.2], [-4.52, 0.05, 36.24], [-0.63, -0.13, 35.46], [-2.38, -1.03, 34.7], [-3.76, 1.44, 33.73], [-3.46, -0.49, 32.94], [-1.7, 0.4, 32.19], [-4.5, 0.03, 31.15], [-0.6, -0.1, 30.46], [-2.26, -1.05, 29.71], [-8.77, 2.19, 41.13], [-4.87, 2.0, 40.53], [-6.63, 1.11, 39.78], [-8.03, 3.59, 38.73], [-7.67, 1.64, 38.0], [-5.94, 2.54, 37.2], [-8.75, 2.18, 36.24], [-4.86, 1.99, 35.46], [-6.61, 1.09, 34.7], [-8.0, 3.58, 33.72], [-7.69, 1.64, 32.95], [-5.9, 2.48, 32.23], [-8.62, 2.18, 31.11], [-4.88, 1.97, 30.45], [-6.49, 0.96, 29.55], [-5.95, -2.77, 41.13], [-2.06, -2.96, 40.53], [-3.81, -3.86, 39.78], [-5.21, -1.38, 38.73], [-4.85, -3.33, 38.0], [-3.12, -2.42, 37.2], [-5.93, -2.78, 36.24], [-2.04, -2.97, 35.46], [-3.79, -3.86, 34.71], [-5.21, -1.38, 33.7], [-4.86, -3.32, 32.96], [-3.1, -2.43, 32.18], [-5.85, -2.84, 31.13], [-1.96, -2.95, 30.5], [-3.59, -3.91, 29.54], [-10.18, -0.65, 41.13], [-6.28, -0.84, 40.53], [-8.04, -1.73, 39.78], [-9.44, 0.75, 38.73], [-9.08, -1.2, 38.0], [-7.35, -0.3, 37.2], [-10.16, -0.65, 36.24], [-6.27, -0.84, 35.46], [-8.02, -1.73, 34.71], [-9.43, 0.75, 33.71], [-9.09, -1.18, 32.96], [-7.35, -0.3, 32.15], [-10.1, -0.67, 31.14], [-6.24, -0.9, 30.45], [-7.92, -1.86, 29.67], [-7.36, -5.61, 41.13], [-3.46, -5.8, 40.53], [-5.22, -6.69, 39.78], [-6.62, -4.22, 38.73], [-6.26, -6.17, 38.0], [-4.53, -5.26, 37.2], [-7.34, -5.62, 36.24], [-3.45, -5.81, 35.46], [-5.2, -6.7, 34.7], [-6.59, -4.24, 33.73], [-6.26, -6.17, 32.94], [-4.51, -5.24, 32.19], [-7.27, -5.71, 31.11], [-3.44, -5.78, 30.46], [-5.09, -6.68, 29.61], [-11.59, -3.48, 41.13], [-7.69, -3.67, 40.53], [-9.45, -4.56, 39.78], [-10.85, -2.09, 38.73], [-10.49, -4.04, 38.0], [-8.76, -3.13, 37.2], [-11.57, -3.49, 36.24], [-7.68, -3.68, 35.46], [-9.43, -4.57, 34.71], [-10.83, -2.1, 33.72], [-10.46, -4.05, 32.93], [-8.69, -3.12, 32.24], [-11.6, -3.44, 31.24], [-7.64, -3.75, 30.51], [-9.45, -4.56, 29.97]], "relaxed_positions_A": [[-7.54, -4.42, 6.87], [-5.26, -2.2, 7.11], [-7.38, -4.33, 9.57], [-5.44, -2.32, 9.81], [-7.4, -2.13, 12.8], [-5.29, -4.26, 13.05], [-7.4, -2.13, 15.51], [-5.29, -4.26, 15.75], [-7.4, -4.26, 18.67], [-5.29, -2.13, 18.92], [-7.4, -4.26, 21.38], [-5.29, -2.13, 21.62], [-7.32, -2.59, 24.46], [-5.33, -0.15, 24.76], [-7.23, -2.47, 27.28], [-5.62, -4.64, 27.7], [-7.54, -0.17, 6.87], [-5.26, 2.06, 7.11], [-7.38, -0.08, 9.57], [-5.44, 1.94, 9.81], [-7.4, 2.13, 12.8], [-5.29, 0.0, 13.05], [-7.4, 2.13, 15.51], [-5.29, 0.0, 15.75], [-7.4, 0.0, 18.67], [-5.29, 2.13, 18.92], [-7.4, 0.0, 21.38], [-5.29, 2.13, 21.62], [-7.51, 1.64, 24.57], [-9.45, -4.42, 24.64], [-7.48, 2.15, 27.37], [-5.25, -0.36, 27.51], [-3.31, -4.42, 6.87], [-9.49, 2.06, 7.11], [-3.16, -4.33, 9.57], [-1.21, -2.32, 9.81], [-3.17, -2.13, 12.8], [-9.51, 0.0, 13.05], [-3.17, -2.13, 15.51], [-9.51, 0.0, 15.75], [-3.17, -4.26, 18.67], [-1.06, -2.13, 18.92], [-3.17, -4.26, 21.38], [-1.06, -2.13, 21.62], [-3.07, -2.65, 24.64], [-1.05, -0.17, 24.83], [-3.26, -2.2, 27.49], [-9.77, -0.39, 28.18], [-3.31, -0.17, 6.87], [-5.26, -6.45, 7.11], [-3.16, -0.08, 9.57], [-5.44, -6.57, 9.81], [-7.4, -6.38, 12.8], [-1.06, 0.0, 13.05], [-7.4, -6.38, 15.51], [-1.06, 0.0, 15.75], [-3.17, 0.0, 18.67], [-5.29, -6.38, 18.92], [-3.17, 0.0, 21.38], [-5.29, -6.38, 21.62], [-7.43, -6.82, 24.44], [-5.21, -4.46, 24.99], [-7.55, -6.57, 27.14], [-0.83, -0.05, 27.56], [-11.76, -4.42, 6.87], [-9.49, -2.2, 7.11], [-11.61, -4.33, 9.57], [-9.67, -2.32, 9.81], [-3.17, -6.38, 12.8], [-9.51, -4.26, 13.05], [-3.17, -6.38, 15.51], [-9.51, -4.26, 15.75], [-11.63, -4.26, 18.67], [-9.51, -2.13, 18.92], [-11.63, -4.26, 21.38], [-9.51, -2.13, 21.62], [-11.57, -2.54, 24.38], [-9.49, -0.2, 25.01], [-11.48, -2.38, 27.07], [-9.58, -4.55, 27.35], [-4.53, 0.08, 41.15], [-0.64, -0.11, 40.55], [-2.4, -1.01, 39.8], [-3.8, 1.47, 38.74], [-3.44, -0.48, 38.02], [-1.7, 0.43, 37.22], [-4.52, 0.07, 36.26], [-0.63, -0.12, 35.48], [-2.37, -1.03, 34.7], [-3.74, 1.45, 33.76], [-3.44, -0.48, 32.95], [-1.72, 0.43, 32.13], [-4.51, 0.05, 31.18], [-0.57, -0.1, 30.45], [-2.26, -1.05, 29.69], [-8.76, 2.2, 41.15], [-4.87, 2.02, 40.55], [-6.63, 1.12, 39.8], [-8.03, 3.6, 38.74], [-7.67, 1.65, 38.02], [-5.93, 2.55, 37.22], [-8.75, 2.2, 36.26], [-4.85, 2.01, 35.48], [-6.6, 1.09, 34.7], [-8.01, 3.59, 33.73], [-7.68, 1.64, 32.98], [-5.92, 2.49, 32.22], [-8.66, 2.2, 31.16], [-4.87, 1.97, 30.43], [-6.51, 0.96, 29.55], [-5.94, -2.76, 41.15], [-2.05, -2.95, 40.55], [-3.81, -3.84, 39.8], [-5.21, -1.37, 38.74], [-4.85, -3.32, 38.02], [-3.11, -2.41, 37.22], [-5.93, -2.77, 36.26], [-2.04, -2.96, 35.48], [-3.78, -3.85, 34.71], [-5.19, -1.37, 33.72], [-4.84, -3.32, 32.99], [-3.11, -2.41, 32.15], [-5.89, -2.82, 31.2], [-1.96, -2.95, 30.48], [-3.65, -3.91, 29.55], [-10.17, -0.63, 41.15], [-6.28, -0.82, 40.55], [-8.04, -1.71, 39.8], [-9.43, 0.76, 38.74], [-9.08, -1.19, 38.02], [-7.34, -0.28, 37.22], [-10.16, -0.64, 36.26], [-6.26, -0.83, 35.48], [-7.99, -1.73, 34.69], [-9.42, 0.75, 33.73], [-9.08, -1.17, 32.96], [-7.37, -0.28, 32.1], [-10.12, -0.66, 31.16], [-6.21, -0.9, 30.45], [-7.94, -1.81, 29.7], [-7.35, -5.6, 41.15], [-3.46, -5.79, 40.55], [-5.22, -6.68, 39.8], [-6.62, -4.2, 38.74], [-6.26, -6.15, 38.02], [-4.52, -5.25, 37.22], [-7.34, -5.61, 36.26], [-3.44, -5.79, 35.48], [-5.18, -6.7, 34.69], [-6.59, -4.24, 33.74], [-6.24, -6.16, 32.95], [-4.51, -5.23, 32.17], [-7.3, -5.67, 31.16], [-3.42, -5.79, 30.44], [-5.11, -6.66, 29.68], [-11.58, -3.47, 41.15], [-7.69, -3.66, 40.55], [-9.44, -4.55, 39.8], [-10.84, -2.07, 38.74], [-10.49, -4.03, 38.02], [-8.75, -3.12, 37.22], [-11.57, -3.48, 36.26], [-7.67, -3.67, 35.48], [-9.41, -4.58, 34.7], [-10.81, -2.1, 33.75], [-10.46, -4.05, 32.96], [-8.72, -3.11, 32.22], [-11.6, -3.42, 31.27], [-7.65, -3.73, 30.49], [-9.48, -4.56, 29.97]], "largest_force_eV_per_A": 0.032}, "notes_on_the_results": {"warnings": ["The Fermi level has reached r²SCAN's own conduction band, whose carriers hold it back, so the barriers are less sure. The edges are read just behind the relaxed atoms."]}, "run_times": ["structure search with the learned potential PET-MAD and D3 (170 atoms): 243 s on 16 vCPUs (AMD EPYC).", "r²SCAN+rVV10 potentials and edges of a bulk crystal in our DFT code (4 atoms): 6 s on 16 vCPUs (AMD EPYC).", "HSE06 band edges of a bulk crystal in our DFT code (4 atoms): 9 s on 16 vCPUs (AMD EPYC).", "r²SCAN+rVV10 relaxation of a slab in our DFT code, 3 runs (80 to 170 atoms): 92 to 597 s each on 16 vCPUs (AMD EPYC, Intel Xeon).", "r²SCAN+rVV10 single point of a slab in our DFT code (170 atoms): 380 s on 60 vCPUs (Intel Xeon).", "r²SCAN+rVV10 single point of a slab in our DFT code, 2 runs (80 to 90 atoms): 98 to 289 s each on 16 vCPUs (AMD EPYC, Intel Xeon)."]}